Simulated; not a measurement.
{"formula": "YMg2Ir", "space_group": "Cmcm", "property": "Bader charges", "method": {"name": "r²SCAN, with Bader's analysis of the density", "program": "our DFT code", "known_error": "In our tests on over 100 crystals, our DFT code's and VASP's mean charges of an element differed by 0.01 e in the median, and by about 0.3 e at most, in perchlorates, where our DFT code's match a calculation with all the electrons."}, "notes": ["A Bader charge is not an oxidation state: in a salt it's usually smaller, and in an alloy it also counts how the atoms share the space.", "Our own script averages the atoms' charges, and gives any maximum of the density on a bond between two like atoms of a non-metal or metalloid to those atoms.", "Electrons between the atoms, as in an electride, count as an atom's unless the density has a maximum there.", "The values leave out spin–orbit coupling."], "values": {"mean_charges_e": {"Y": 1.52, "Mg": 1.22, "Ir": -3.95}, "mean_basin_volumes_Å3": {"Y": 18.2, "Mg": 10.0, "Ir": 47.3}}, "structure": {"cell": {"a": 4.154, "b": 9.883, "c": 8.341}, "sites": [["Y", "4c", 0, 0.0595, 0.25], ["Mg", "8f", 0, 0.3427, 0.0581], ["Ir", "4c", 0, 0.7615, 0.25]], "relaxed_in": "r²SCAN", "starting_structure": "a guess, made by putting other elements into a known structure and scaling its cell"}, "ground_state": {"method": "r²SCAN", "program": "our DFT code", "energy_above_hull_meV_per_atom": 25, "magnetic_order": "none"}, "run_times": {"this_property": ["Our DFT code, r²SCAN single point with Bader charges (8 atoms, 576 k-points): 35 s on 4 vCPUs (Intel Xeon)."]}}